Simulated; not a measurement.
{"material": "P4/nmm PbBrF(001) on Pa-3 PtP₂(100)", "family": "junctions of semiconductors and insulators", "design": {"substrate": "PtP2", "film": "PbBrF", "fit": 1}, "method": "One abrupt interface between two stoichiometric slabs in vacuum, at 0 K, with the film strained to the substrate. Indices are on the axes of each space group's standard setting. Each crystal was relaxed beforehand in r²SCAN+rVV10 in VASP. The learned potential PET-MAD ranked its faces and endings, and with D3 chose the arrangement, and but for magnetic metals and some other magnets set the film's thinning and inner displacements and each slab's far face, which DFT holds as they are. r²SCAN+rVV10 in our DFT code (PAW, 480 eV, dipole correction) relaxed up to 6 Å on each side of the interface, and the same atoms of each slab alone, for up to three pairs of endings. The values are those of the pair with the highest work of separation less the cost of its two cuts, which is the potential's less what the bare slabs gain in DFT. Band edges are those of the unstrained bulk crystals in HSE06, plus any spin–orbit shift, lined up by the atoms' potentials in each slab's middle, and followed to the interface along any field there. The spin–orbit shifts of PtP₂ and PbBrF are HSE06's own, on that build. They're how far the whole zone's edges move, against the mean potential, when the coupling is turned on.", "check_against_measurements": {"summary": "The valence offsets were compared with published measurements on 103 pairs, whatever face was measured, and the conduction offsets on 40, many of them derived from measured gaps. They were 0.91 and 0.93 eV off (root mean square). Half of the valence offsets were within 0.38 eV, but 19 missed by over 1 eV, and the worst by 3.9 eV. Sorted afterwards, those with a face that is said to be made neutral by a partly filled plane, or with a warning of a field, did no better than predicting no change, and those with a gap of over 6 eV were about 1.2 eV off. The work and the dipole are unchecked. About a fifth of the library was added after this comparison: most of its magnets, ordered alloys and semimetals, every crystal of over 24 atoms, and those with Pr, Nd or a noble gas.", "properties": {"valence offset": {"bar": "missed, with a mean error in a change of 0.92 eV, against a bar of 0.35 and 1.76 for predicting no change", "least_change_taken_as_resolved": "0.95 eV"}, "conduction offset": {"bar": "missed, with a mean error in a change of 0.70 eV, against a bar of 0.35 and 1.42 for predicting no change", "least_change_taken_as_resolved": "0.95 eV"}}}, "warnings": ["Nothing tests how far the two crystals would react in time, or whether this interface could be grown. Other faces, endings or oxygen contents can give very different values."], "caution": "Some of these results are doubtful; see the notes after them.", "substrate": {"formula": "PtP2", "space_group": "Pa-3", "lattice_lengths_A": [5.713, 5.713, 5.713], "face": "(100)", "cells_in_the_ending": 1, "outer_planes_before_relaxing": "P₂, Pt₂ at 0.6 Å, P₂ at 1.3 Å, P₂ at 2.9 Å", "on_the_relaxed_bare_face": "each element's outermost atom lies at a depth of 0.0 Å for P and 0.7 Å for Pt", "hse06_gap_eV": 1.72, "r2scan_rvv10_gap_without_spin_orbit_coupling_eV": 1.41, "spin_orbit_coupling_included": true, "bare_ionisation_energy_eV": 6.1, "bare_electron_affinity_eV": 4.37}, "film": {"formula": "PbBrF", "space_group": "P4/nmm", "lattice_lengths_A": [4.174, 4.174, 7.55], "face": "(001)", "cells_in_the_ending": 1, "outer_planes_before_relaxing": "Br, Pb at 1.2 Å, F₂ at 2.6 Å", "on_the_relaxed_bare_face": "each element's outermost atom lies at a depth of 0.0 Å for Br, 1.4 Å for Pb and 2.9 Å for F", "note": "The lattice lengths are the unstrained crystal's, and the bare levels the strained film's.", "hse06_gap_eV": 3.18, "r2scan_rvv10_gap_without_spin_orbit_coupling_eV": 2.93, "spin_orbit_coupling_included": true, "bare_ionisation_energy_eV": 7.58, "bare_electron_affinity_eV": 4.4}, "fit": "2 cells of PbBrF(001) on 1 of PtP₂(100), with [1-10] along [010], in 32.6 Å² and 84 atoms; the film is strained by −3.2% and −3.2% in the plane and +5.5% along its normal", "values": {"valence_offset_eV": -1.52, "conduction_offset_eV": -0.06, "work_of_separation_J_per_m2": 0.61, "shortest_distance_across_A": 2.74, "interface_dipole_eV": -0.03, "alignment": "between types I and II, as the two conduction edges are nearly level"}, "standard_errors": {}, "definitions": {"valence_offset_eV": "The film's valence edge less the substrate's.", "conduction_offset_eV": "The film's conduction edge less the substrate's.", "work_of_separation_J_per_m2": "The energy to part the interface into two relaxed slabs, with the film still strained.", "shortest_distance_across_A": "The shortest distance between an atom of the substrate and one of the film.", "interface_dipole_eV": "How far joining raises the film's levels against the substrate's, from where a common vacuum level puts them."}, "search": ["the learned potential PET-MAD, with D3's dispersion, relaxed 32 placings, and has a work of separation of 0.64 J/m² for this one", "PtP₂ ends, before relaxing and in one cell of its face, in P₂, Pt₂ at 0.6 Å, P₂ at 1.3 Å, P₂ at 2.9 Å", "PbBrF ends, before relaxing and in one cell of its face, in Br, Pb at 1.2 Å, F₂ at 2.6 Å"], "other_endings": [], "bonding": "shortest distance across 2.74 Å (Br–Pt, the film's atom first); contacts within 1.17 times their covalent radii and 0.7 Å of both atoms' shortest: Br–Pt 6.1 per nm² at 2.74 Å", "structure": {"cell_A": [[5.713, 0.0, 0.0], [0.0, 5.713, 0.0], [0.0, 0.0, 60.48]], "symbols": "P P Pt Pt P P P P Pt Pt P P P P Pt Pt P P P P Pt Pt P P P P Pt Pt P P P P Pt Pt P P P P Pt Pt P P P P Pt Pt P P Br Pb F F Pb Br Br Pb F F Pb Br Br Pb F F Pb Br Br Pb F F Pb Br Br Pb F F Pb Br Br Pb F F Pb Br", "substrate_atoms": 48, "positions_from_the_learned_potential_A": [[3.55, 3.59, 7.86], [5.02, 0.73, 7.85], [5.67, 2.86, 8.53], [2.9, 0.0, 8.53], [2.22, 2.24, 8.95], [0.63, 5.1, 8.96], [3.49, 5.07, 10.68], [5.08, 2.22, 10.68], [0.0, 5.71, 11.29], [2.85, 2.85, 11.29], [2.22, 0.64, 11.9], [0.64, 3.49, 11.9], [3.48, 3.48, 13.5], [5.08, 0.63, 13.5], [0.0, 2.86, 14.13], [2.86, 0.0, 14.13], [2.23, 2.23, 14.76], [0.63, 5.08, 14.76], [3.48, 5.08, 16.36], [5.08, 2.23, 16.36], [0.0, 0.0, 16.99], [2.86, 2.86, 16.99], [2.23, 0.63, 17.61], [0.63, 3.48, 17.61], [3.48, 3.48, 19.22], [5.08, 0.63, 19.22], [0.0, 2.86, 19.84], [2.86, 0.0, 19.84], [2.23, 2.23, 20.47], [0.63, 5.08, 20.47], [3.48, 5.08, 22.07], [5.08, 2.23, 22.07], [0.0, 0.0, 22.7], [2.86, 2.86, 22.7], [2.23, 0.63, 23.33], [0.63, 3.48, 23.33], [3.49, 3.49, 24.92], [5.08, 0.63, 24.92], [5.71, 2.85, 25.55], [2.86, 5.71, 25.55], [2.23, 2.22, 26.16], [0.63, 5.08, 26.16], [3.49, 5.06, 27.79], [5.09, 2.21, 27.79], [0.05, 5.66, 28.31], [2.81, 2.8, 28.31], [2.24, 0.61, 29.01], [0.62, 3.47, 29.01], [5.71, 3.36, 52.63], [2.85, 3.36, 51.26], [1.43, 4.79, 49.74], [1.43, 1.93, 49.73], [5.71, 3.36, 48.22], [2.85, 3.36, 46.91], [5.71, 3.36, 44.54], [2.86, 3.36, 43.25], [1.43, 4.79, 41.74], [1.42, 1.93, 41.74], [5.71, 3.36, 40.23], [2.85, 3.36, 38.94], [5.71, 3.36, 36.57], [2.88, 3.36, 35.27], [1.43, 4.79, 33.77], [1.43, 1.93, 33.77], [0.08, 3.37, 32.21], [3.11, 3.37, 31.0], [2.86, 0.5, 52.63], [5.71, 0.51, 51.26], [4.28, 1.93, 49.74], [4.28, 4.79, 49.73], [2.85, 0.5, 48.22], [5.71, 0.5, 46.91], [2.85, 0.5, 44.54], [5.71, 0.51, 43.25], [4.28, 1.93, 41.74], [4.28, 4.79, 41.74], [2.85, 0.5, 40.23], [5.71, 0.5, 38.94], [2.85, 0.5, 36.57], [5.68, 0.5, 35.27], [4.29, 1.93, 33.73], [4.29, 4.79, 33.73], [2.78, 0.51, 32.22], [5.46, 0.51, 31.0]], "relaxed_positions_A": [[3.55, 3.59, 7.86], [5.02, 0.73, 7.85], [5.67, 2.86, 8.53], [2.9, 0.0, 8.53], [2.22, 2.24, 8.95], [0.63, 5.1, 8.96], [3.49, 5.07, 10.68], [5.08, 2.22, 10.68], [0.0, 5.71, 11.29], [2.85, 2.85, 11.29], [2.22, 0.64, 11.9], [0.64, 3.49, 11.9], [3.48, 3.48, 13.5], [5.08, 0.63, 13.5], [0.0, 2.86, 14.13], [2.86, 0.0, 14.13], [2.23, 2.23, 14.76], [0.63, 5.08, 14.76], [3.48, 5.08, 16.36], [5.08, 2.23, 16.36], [0.0, 0.0, 16.99], [2.86, 2.86, 16.99], [2.23, 0.63, 17.61], [0.63, 3.48, 17.61], [3.48, 3.48, 19.22], [5.08, 0.63, 19.22], [0.0, 2.86, 19.84], [2.86, 0.0, 19.84], [2.23, 2.23, 20.47], [0.63, 5.08, 20.47], [3.48, 5.08, 22.07], [5.08, 2.23, 22.07], [0.0, 0.0, 22.7], [2.86, 2.86, 22.7], [2.23, 0.63, 23.33], [0.63, 3.48, 23.33], [3.49, 3.49, 24.93], [5.08, 0.63, 24.93], [5.71, 2.85, 25.56], [2.86, 5.71, 25.56], [2.23, 2.22, 26.18], [0.63, 5.07, 26.18], [3.49, 5.07, 27.8], [5.08, 2.21, 27.8], [0.04, 5.67, 28.32], [2.81, 2.81, 28.31], [2.25, 0.63, 29.03], [0.61, 3.48, 29.03], [5.71, 3.35, 52.62], [2.85, 3.36, 51.25], [1.43, 4.78, 49.73], [1.43, 1.92, 49.72], [5.71, 3.35, 48.21], [2.86, 3.35, 46.9], [5.71, 3.35, 44.53], [2.86, 3.36, 43.24], [1.43, 4.78, 41.73], [1.43, 1.92, 41.73], [5.71, 3.35, 40.22], [2.86, 3.35, 38.94], [5.71, 3.35, 36.56], [2.88, 3.35, 35.26], [1.43, 4.78, 33.78], [1.43, 1.92, 33.78], [0.07, 3.36, 32.24], [3.13, 3.38, 30.97], [2.86, 0.5, 52.62], [5.71, 0.5, 51.25], [4.29, 1.93, 49.73], [4.29, 4.78, 49.72], [2.85, 0.5, 48.21], [5.71, 0.5, 46.9], [2.86, 0.5, 44.53], [5.71, 0.5, 43.24], [4.28, 1.92, 41.73], [4.28, 4.78, 41.73], [2.85, 0.5, 40.22], [5.71, 0.5, 38.94], [2.86, 0.5, 36.56], [5.69, 0.49, 35.26], [4.28, 1.92, 33.73], [4.29, 4.77, 33.73], [2.78, 0.5, 32.24], [5.44, 0.52, 30.97]], "largest_force_eV_per_A": 0.049}, "notes_on_the_results": {"warnings": ["Alone, the slab of PtP₂ has states deep in its gap, as a face that isn't fully reconstructed does. Its bare levels, the dipole and the work may therefore be far from a real surface's, and so may the line-up where the crystals hardly bond.", "The comparison with measurements had no search of the whole zone, and took every spin–orbit shift from r²SCAN, so it doesn't test how the edges of PtP₂ and PbBrF are found here."]}, "run_times": ["structure search with the learned potential PET-MAD and D3 (84 atoms): 139 s on 16 vCPUs (Intel Xeon).", "r²SCAN+rVV10 potentials and edges of a bulk crystal in our DFT code, 2 runs (6 to 12 atoms): 4 to 6 s each on 16 vCPUs (AMD EPYC).", "HSE06 band edges of a bulk crystal in our DFT code, 2 runs (6 to 12 atoms): 7 s each on 16 vCPUs (AMD EPYC).", "r²SCAN+rVV10 relaxation of a slab in our DFT code, 3 runs (36 to 84 atoms): 83 to 388 s each on 16 vCPUs (Intel Xeon).", "r²SCAN+rVV10 single point of a slab in our DFT code, 3 runs (36 to 84 atoms): 21 to 135 s each on 16 vCPUs (AMD EPYC, Intel Xeon).", "HSE06 band edges of PtP₂, at listed points and over the zone, in our DFT code (12 atoms): 14 s on 16 vCPUs (AMD EPYC).", "HSE06 band edges of PtP₂ over the zone, without and with spin–orbit coupling, each started from r²SCAN, in our DFT code (12 atoms): 183 s on 16 vCPUs (Intel Xeon).", "HSE06 band edges of PbBrF, at listed points and over the zone, in our DFT code (6 atoms): 11 s on 16 vCPUs (AMD EPYC).", "HSE06 band edges of PbBrF over the zone, without and with spin–orbit coupling, each started from r²SCAN, in our DFT code (6 atoms): 114 s on 16 vCPUs (Intel Xeon)."]}